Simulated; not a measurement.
{"material": "amorphous Si₆₅Sc₂₇Ta₈ oxide", "family": "silicate, aluminate and oxynitride glasses", "design": {"Al": 0, "Mg": 0, "Sr": 0, "La": 0, "Y": 0, "Sc": 27, "Ta": 8, "Ti": 0, "nitrogen": 0}, "nominal_atomic_percent": {"Si": 22.38, "Sc": 9.29, "Ta": 2.75, "O": 65.58}, "method": "One small cell of this glass, which a learned potential quenched from the melt. r²SCAN in the DFT code relaxed the atoms without spin, in a cell whose volume the potential had set, and HSE06 was run on the result. A gap lies between a cell's highest filled and lowest empty levels at Γ, so tail and defect states count. The formation energy is from the elements' crystals and O₂ and N₂ molecules, with no correction. The quench is many orders of magnitude faster than any real melt's, and the glass has no hydrogen or pores, so a deposited film may be denser or lighter. This composition may crystallise or unmix when it is really melted.", "check_against_measurements": "None of these values has been checked against measurements.", "atoms_in_the_cell": {"O": 53, "Sc": 8, "Si": 18, "Ta": 2}, "shows_crystalline_order": false, "formation_energy_ev_per_atom": -3.107, "r2scan_gap_ev": 4.024, "hse06_gap_ev": 5.247, "relaxation": {"converged": true, "steps": 7, "energy_change_ev": -0.156, "largest_force_left_ev_per_angstrom": 0.033}, "structure_from_the_learned_potential": {"cubic_cell_side_angstrom": 10.521, "positions_angstrom": {"O": [[9.192, 10.002, 2.958], [4.83, 2.26, 1.261], [4.027, 9.633, 9.134], [10.0, 0.996, 0.665], [10.119, 3.622, 1.301], [9.416, 2.229, 3.836], [6.208, 7.703, 7.748], [10.34, 3.834, 7.884], [9.289, 6.143, 0.466], [7.893, 2.264, 1.724], [10.16, 5.473, 2.92], [5.817, 2.519, 8.37], [3.57, 1.721, 9.425], [7.608, 4.025, 3.931], [9.293, 1.235, 7.751], [3.049, 8.711, 0.947], [2.563, 8.693, 3.736], [8.734, 2.8, 9.747], [9.231, 8.989, 7.667], [10.349, 10.516, 5.756], [0.042, 4.61, 5.351], [2.304, 7.688, 9.116], [4.771, 8.809, 5.23], [3.831, 4.292, 10.228], [8.591, 7.931, 4.594], [7.681, 10.151, 6.129], [2.467, 8.103, 6.4], [1.435, 10.113, 9.986], [3.869, 0.19, 2.658], [5.005, 7.092, 9.825], [2.328, 2.531, 1.085], [10.032, 8.773, 0.554], [1.245, 10.151, 2.083], [6.182, 5.117, 8.318], [6.602, 1.591, 3.847], [1.307, 5.667, 0.758], [1.285, 5.917, 7.43], [5.097, 4.639, 3.703], [6.98, 6.036, 5.227], [3.465, 6.453, 4.728], [4.611, 0.818, 6.45], [1.525, 1.876, 3.813], [6.387, 10.376, 8.609], [3.811, 6.266, 2.125], [5.954, 9.769, 0.698], [6.653, 9.559, 3.386], [3.87, 6.231, 7.642], [2.573, 4.244, 3.473], [7.745, 8.028, 10.018], [5.762, 3.81, 6.029], [8.106, 7.746, 2.094], [9.257, 6.196, 6.683], [7.954, 3.439, 7.273]], "Sc": [[3.167, 2.286, 2.795], [5.864, 0.643, 2.067], [5.974, 10.383, 5.16], [7.994, 7.869, 6.635], [0.063, 0.486, 3.93], [3.187, 6.038, 0.323], [0.565, 3.655, 3.673], [8.945, 5.885, 4.56]], "Si": [[2.772, 9.535, 2.374], [0.332, 10.151, 0.682], [9.176, 10.384, 6.849], [9.127, 2.775, 8.164], [2.687, 9.099, 9.891], [10.486, 5.139, 6.904], [9.202, 2.405, 0.702], [6.291, 4.675, 4.762], [7.883, 2.479, 3.39], [3.657, 2.768, 0.173], [3.39, 8.056, 5.019], [10.39, 5.28, 1.298], [2.435, 7.014, 7.588], [6.402, 3.734, 7.515], [3.688, 5.447, 3.479], [8.827, 7.689, 0.649], [5.314, 6.454, 8.32], [8.123, 8.859, 3.306]], "Ta": [[4.834, 0.905, 8.249], [6.077, 8.82, 9.666]]}}, "structure_relaxed_by_dft": {"cubic_cell_side_angstrom": 10.521, "positions_angstrom": {"O": [[9.18, 10.01, 3.002], [4.848, 2.179, 1.208], [4.038, 9.643, 9.134], [10.041, 1.009, 0.666], [10.132, 3.635, 1.249], [9.42, 2.234, 3.849], [6.228, 7.718, 7.769], [10.331, 3.882, 7.926], [9.335, 6.17, 0.456], [7.926, 2.224, 1.707], [10.132, 5.45, 2.925], [5.843, 2.517, 8.358], [3.533, 1.768, 9.372], [7.581, 3.981, 3.871], [9.314, 1.278, 7.714], [3.059, 8.725, 0.937], [2.592, 8.646, 3.704], [8.722, 2.781, 9.735], [9.258, 9.045, 7.661], [10.358, 0.001, 5.732], [0.007, 4.641, 5.388], [2.29, 7.714, 9.106], [4.766, 8.814, 5.27], [3.835, 4.28, 10.277], [8.575, 7.941, 4.639], [7.688, 10.182, 6.117], [2.446, 8.108, 6.359], [1.451, 10.127, 9.986], [3.867, 0.19, 2.699], [5.001, 7.068, 9.814], [2.361, 2.509, 1.128], [10.052, 8.791, 0.573], [1.271, 10.166, 2.095], [6.134, 5.121, 8.238], [6.596, 1.563, 3.808], [1.338, 5.651, 0.817], [1.238, 5.977, 7.432], [5.015, 4.499, 3.671], [6.909, 5.986, 5.119], [3.54, 6.441, 4.72], [4.62, 0.799, 6.509], [1.533, 1.912, 3.818], [6.407, 10.37, 8.69], [3.861, 6.247, 2.107], [5.882, 9.653, 0.766], [6.645, 9.53, 3.408], [3.85, 6.273, 7.612], [2.515, 4.294, 3.436], [7.763, 8.05, 10.051], [5.771, 3.729, 5.979], [8.153, 7.745, 2.128], [9.187, 6.196, 6.706], [7.963, 3.483, 7.271]], "Sc": [[3.176, 2.331, 2.838], [5.824, 0.611, 2.052], [5.969, 10.379, 5.16], [8.027, 7.913, 6.689], [0.069, 0.501, 3.922], [3.201, 6.027, 0.328], [0.57, 3.677, 3.752], [8.876, 5.902, 4.543]], "Si": [[2.788, 9.53, 2.371], [0.366, 10.163, 0.692], [9.191, 10.428, 6.823], [9.127, 2.805, 8.162], [2.698, 9.109, 9.883], [10.445, 5.175, 6.928], [9.224, 2.409, 0.691], [6.256, 4.596, 4.691], [7.893, 2.439, 3.364], [3.656, 2.74, 0.169], [3.411, 8.04, 5.012], [10.405, 5.283, 1.31], [2.417, 7.049, 7.577], [6.393, 3.73, 7.472], [3.679, 5.438, 3.455], [8.854, 7.7, 0.676], [5.299, 6.48, 8.292], [8.122, 8.862, 3.335]], "Ta": [[4.851, 0.912, 8.29], [6.076, 8.799, 9.702]]}}, "run_times": ["a learned potential's quench at 7 K/ps in LAMMPS, 4 melts to a run, 4 runs (398 to 401 atoms): 3,084 to 3,155 s each on 4 vCPUs (AMD EPYC).", "a learned potential's quench of 6 small cells in LAMMPS (81 atoms): 180 s on 4 vCPUs (AMD EPYC).", "r²SCAN relaxation, 6 runs (81 to 82 atoms): 29 to 132 s each on 16 vCPUs (AMD EPYC, Intel Xeon).", "r²SCAN single point, 6 runs (81 to 82 atoms): 6 to 22 s each on 16 vCPUs (AMD EPYC, Intel Xeon).", "HSE06 single point, 6 runs (81 to 82 atoms): 16 to 84 s each on 16 vCPUs (AMD EPYC, Intel Xeon)."]}